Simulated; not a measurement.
{"series": "Paramagnetic pairs with an interstitial H in quartz-type GeO₂, at the charge +1", "what_changes": "its partner (a small v is a vacancy)", "about": "These values are gathered from the members' own records, and the series may have further members that aren't given here. A pair of members is compared in the methods that have both. The methods disagree on it if two put it in opposite orders, each by more than any stated margin, and it's otherwise too close to tell if one is within that margin. Signs are counted likewise. A percentage is null where the mean size is within the margin. Agreement between methods doesn't show that they're right.", "quantities": [{"quantity": "the principal hyperfine coupling of ⁷³Ge, for the shell and along the axis where it's largest in HSE06, in MHz", "methods_and_checks": ["These are calculated by DFT in VASP, in HSE06, a dielectric-dependent PBE0, r²SCAN and PBEsol, all at HSE06's static structure, with no spin–orbit coupling. Even in the hybrids, a small isotropic part can be off by tens of per cent or more for that reason, as each record's tests on radicals show. Each cell has one k-point. For the same spin density a coupling goes as 1/S. Against measured couplings, HSE06's median error in size was 7% for nuclei other than transition-metal guests' own, which passed our check, and 39% for those, which missed it: d³ and d⁵ ions were too small, and the d⁷ and d⁸ ions of Co, Ni and Cu too large."], "members": [{"member": "Al_Ge, S = 1/2", "HSE06": 12.8, "DD-PBE0": 13.3, "r²SCAN": 12.3, "PBEsol": 10.1}, {"member": "F_O, S = 1/2", "note": "never the lowest charge", "HSE06": -897.0, "DD-PBE0": -924.0, "r²SCAN": -865.0, "PBEsol": -796.0}, {"member": "H_i, S = 1/2", "note": "never the lowest charge", "HSE06": -933.0, "DD-PBE0": -959.0, "r²SCAN": -896.0, "PBEsol": -822.0}, {"member": "N_O, S = 1/2", "HSE06": 14.2, "DD-PBE0": 15.0, "r²SCAN": 14.0, "PBEsol": 12.8}, {"member": "Y_Ge, S = 1/2", "note": "perhaps not the lowest state", "HSE06": 25.6, "DD-PBE0": 26.4, "r²SCAN": 25.7, "PBEsol": 24.8}], "agreement": {"margin": 1.0, "all methods": {"on_each_member's_sign": {"agree": 5, "disagree": 0}, "on_each_pair's_order": {"agree": 10, "disagree": 0}}, "DD-PBE0 against HSE06": {"on_each_member's_sign": {"agree": 5, "disagree": 0}, "on_each_pair's_order": {"agree": 10, "disagree": 0}, "mean_difference": -10.2, "mean_absolute_difference_as_percent_of_the_mean_size": 2.9, "mean_absolute_difference_in_changes_between_members_as_percent_of_their_mean_size": 2.9}, "r²SCAN against HSE06": {"on_each_member's_sign": {"agree": 5, "disagree": 0}, "on_each_pair's_order": {"agree": 10, "disagree": 0}, "mean_difference": 13.7, "mean_absolute_difference_as_percent_of_the_mean_size": 3.7, "mean_absolute_difference_in_changes_between_members_as_percent_of_their_mean_size": 3.8}, "PBEsol against HSE06": {"on_each_member's_sign": {"agree": 5, "disagree": 0}, "on_each_pair's_order": {"agree": 10, "disagree": 0}, "mean_difference": 41.4, "mean_absolute_difference_as_percent_of_the_mean_size": 11.5, "mean_absolute_difference_in_changes_between_members_as_percent_of_their_mean_size": 11.7}}}, {"quantity": "the principal hyperfine coupling of ¹⁷O, for the shell and along the axis where it's largest in HSE06, in MHz", "methods_and_checks": ["These are calculated by DFT in VASP, in HSE06, a dielectric-dependent PBE0, r²SCAN and PBEsol, all at HSE06's static structure, with no spin–orbit coupling. Even in the hybrids, a small isotropic part can be off by tens of per cent or more for that reason, as each record's tests on radicals show. Each cell has one k-point. For the same spin density a coupling goes as 1/S. Against measured couplings, HSE06's median error in size was 7% for nuclei other than transition-metal guests' own, which passed our check, and 39% for those, which missed it: d³ and d⁵ ions were too small, and the d⁷ and d⁸ ions of Co, Ni and Cu too large."], "members": [{"member": "Al_Ge, S = 1/2", "HSE06": -289.0, "DD-PBE0": -321.0, "r²SCAN": -275.0, "PBEsol": -171.0}, {"member": "F_O, S = 1/2", "note": "never the lowest charge", "HSE06": -193.0, "DD-PBE0": -197.0, "r²SCAN": -199.0, "PBEsol": -181.0}, {"member": "H_i, S = 1/2", "note": "never the lowest charge", "HSE06": -253.0, "DD-PBE0": -257.0, "r²SCAN": -256.0, "PBEsol": -234.0}, {"member": "N_O, S = 1/2", "HSE06": -18.5, "DD-PBE0": -17.3, "r²SCAN": -22.3, "PBEsol": -24.3}, {"member": "Y_Ge, S = 1/2", "note": "perhaps not the lowest state", "HSE06": -313.0, "DD-PBE0": -322.0, "r²SCAN": -362.0, "PBEsol": -252.0}], "agreement": {"margin": 1.0, "all methods": {"on_each_member's_sign": {"agree": 5, "disagree": 0}, "on_each_pair's_order": {"agree": 7, "disagree": 2, "too_close_to_tell": 1}}, "DD-PBE0 against HSE06": {"on_each_member's_sign": {"agree": 5, "disagree": 0}, "on_each_pair's_order": {"agree": 9, "disagree": 0, "too_close_to_tell": 1}, "mean_difference": -9.56, "mean_absolute_difference_as_percent_of_the_mean_size": 4.7, "mean_absolute_difference_in_changes_between_members_as_percent_of_their_mean_size": 10.4}, "r²SCAN against HSE06": {"on_each_member's_sign": {"agree": 5, "disagree": 0}, "on_each_pair's_order": {"agree": 10, "disagree": 0}, "mean_difference": -9.56, "mean_absolute_difference_as_percent_of_the_mean_size": 7.1, "mean_absolute_difference_in_changes_between_members_as_percent_of_their_mean_size": 18.8}, "PBEsol against HSE06": {"on_each_member's_sign": {"agree": 5, "disagree": 0}, "on_each_pair's_order": {"agree": 8, "disagree": 2}, "mean_difference": 40.8, "mean_absolute_difference_as_percent_of_the_mean_size": 20.2, "mean_absolute_difference_in_changes_between_members_as_percent_of_their_mean_size": 43.3}}}]}